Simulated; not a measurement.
{"reaction": "Ru(cyclo[CHCHCHCHN])(EtCp) + Si(OH)3(Si(OH)3) → Ru(Si(OH)3)(EtCp) + Si(OH)3(cyclo[NCHCHCHCH])", "site": "Si(OH)3(Si(OH)3) stands for an oxygen vacancy, which is an Si–Si bond. The surface is silica.", "what": "Exchange. It breaks Ru–N and Si–Si, and makes Ru–Si and Si–N.", "abbreviations": {"EtCp": "ethylcyclopentadienyl, C7H9"}, "about": "In area-selective deposition, unwanted growth often starts at a few sites or flaws of the surface that should stay bare. This is one first reaction at such a site, of a precursor, a fragment of one, an inhibitor, a co-reactant or a by-product. The second reactant is a small molecule that stands for one site of a surface, and its other groups only cap the bonds that would go on into the solid. It's free in the gas, so it lacks the solid's stiffness, crowding and neighbouring sites, and a cap that bends round and binds can set a value or a trend. Each molecule is taken as a monomer, though some dimerise, as many of Al's do. The entropies and rates are those of two free molecules, so they don't give a chance of sticking to a surface. The reaction was listed by rule, so the same pair may react faster in another way, and its molecules may never have been made. A complex may be held by a cap, and needn't be the lowest. Formulas show which atoms were joined at the start, and no multiple bonds.", "method": {"program": "PySCF 2.15.1, in Gaussian basis sets with density fitting. Elements beyond Kr have scalar-relativistic core potentials, and lighter ones no relativity.", "search": "The learned potential OrbMol-v2 searched each molecule's shapes, conformers and spins. It sought the path from random guesses with the bonds half made, and by drawing the free molecules together, and followed each saddle down on both sides. Isomers of one complex are taken to interconvert freely.", "structures": "The lowest few forms of each molecule and the lowest path's saddles were relaxed in ωB97X-D3(BJ), in def2-TZVP with def2-SVP on C and H. So were that path's intermediates, and the reactants' complex and the deepest one where the potential binds them by over 34 kJ/mol, in one whole spin. That functional also gave the harmonic vibrations (by finite differences), the dipoles, the Mayer bond orders and the Hirshfeld charges, whose free atoms are spherical, spin-restricted Hartree–Fock ones.", "energies": "Single points on those structures in def2-TZVPD, with no counterpoise correction. ωB97M-V is the main method, and each molecule has the spin that is lowest in it. Open shells are unrestricted, and so is a singlet saddle, pair's complex or molecule with a partly filled d shell, where ωB97X-D3(BJ) finds that lower. Those states were tested for stability only in that functional, from which the others start. The d⁰ molecules of Cr, Ru and Os were tested too, unless a doubt says otherwise, but are taken as open shells only where all four functionals prefer that by 8 kJ/mol or more, since exact exchange favours it. Other singlet molecules are restricted and untested. r²SCAN has no exact exchange, and usually puts barriers too low. Spin–orbit coupling is left out, but for the levels of free O, OH and halogen atoms, which are from separate first-order PBE0 runs in our DFT code.", "thermal_terms": "Ideal gases at 1 bar, of rigid rotors with unscaled harmonic vibrations, each in one conformer. The entropy of modes under about 100 cm⁻¹ is damped by Grimme's formula. All the methods share these terms.", "rates": "Transition-state theory from the free reactants over each saddle, with Eckart's tunnelling. That is in series with their meeting, as hard spheres 5 Å across, and with the products' parting, by detailed balance with such a meeting (or for a single product, with its falling apart at kT/h). They're forward rates, in the limit of high pressure, with any complex in a steady state. An error of 10 kJ/mol changes one eightfold at 300 °C. The shared entropies' error can be tenfold too, and isn't in the spread."}, "known_errors": ["Against measurements on small molecules, ωB97M-V missed three of our five marks. Its reaction enthalpies are off by 7 kJ/mol on average (8%) in 27 cases with no transition metal, which passed, and by 20 (24%) in 14 with one, which missed. Its 16 rates of abstraction are off threefold on average, which passed. Its 12 other rates are off twentyfold, and their changes between like cases by 106%, which missed. The worst are its only two of transition metals: Ti(NMe2)4 with NH3 is ten million times too slow, for no known reason, and Fe(CO)4 with H2, which changes spin, 20,000 times too fast. Its 20 activation energies are off by 7 kJ/mol (42%), which missed. In that order CCSD(T), which lacks that Ti case, is off by 6%, 16%, elevenfold, eightfold and 21%. Four more cases have no calculated rate. Nearly all the rates are of silanes and germanes, and none is of Mo, W, Ru, Rh or Ir, nor of an exchange between centres, a silylation, an addition to an oxo or a transfer of O.", "In 47 random cases with a rate, most of them small, a separate search from other random starts gave one over ten times higher in 1 (2%), by 300,000 times, and over ten times lower in 2.", "DFT refines only the potential's lowest saddle for a stage, unless that fails. ", "No site's model was checked against a measurement on a surface. So a small difference between two sites may be chance."], "molecules": {"Ru(cyclo[CHCHCHCHN])(EtCp)": {"spin": "singlet", "reacting_bonds": ["Ru–N 2.18 Å, order 0.42"], "charges_e": ["Ru +0.31"], "dipole_D": 1.69, "symmetry_number": 1}, "Si(OH)3(Si(OH)3)": {"spin": "singlet", "reacting_bonds": ["Si–Si 2.32 Å, order 0.88"], "charges_e": ["Si +0.42"], "dipole_D": 0.12, "symmetry_number": 2}, "Ru(Si(OH)3)(EtCp)": {"spin": "singlet", "reacting_bonds": ["Ru–Si 2.30 Å, order 0.97"], "charges_e": ["Ru +0.23"], "dipole_D": 1.15, "symmetry_number": 1}, "Si(OH)3(cyclo[NCHCHCHCH])": {"spin": "singlet", "reacting_bonds": ["Si–N 1.74 Å, order 1.01"], "charges_e": ["Si +0.57"], "dipole_D": 1.77, "symmetry_number": 1}}, "reaction_enthalpy_at_298_K_kJ_mol": {"ωB97M-V": 134.9, "PW6B95-D3(BJ)": 139.6, "PBE0-D3(BJ)": 142.8, "r²SCAN-D4": 131.6, "range": "11.2 kJ/mol, 8% of their mean size", "signs": "agree"}, "of_which_zero_point_kJ_mol": -1.3, "reaction_entropy_at_298_K_J_mol_K": 14.1, "ωB97M-V_reaction_free_energy_at_1_bar_kJ_mol": {"100 °C": 129.7, "200 °C": 128.3, "300 °C": 126.9, "400 °C": 125.5}, "paths": [{"whole_spin": "singlet", "tries": 334, "path": "The lowest found. A lower one may exist.", "stages": [{"saddle_between": "the reactants' complex and the products' complex, by descents in DFT", "imaginary_mode_cm-1": "132i", "enthalpy_over_the_free_reactants_at_298_K_kJ_mol": {"signs": "agree"}, "of_which_zero_point_kJ_mol": 9.2, "entropy_at_298_K_J_mol_K": -231.9, "parting": ["Ru–N 2.12 Å, order 0.41", "Si–Si 3.01 Å, order 0.22"], "forming": ["Ru–Si 2.24 Å, order 0.88", "Si–N 2.16 Å, order 0.34"], "other_bonds_between_the_two": ["Ru–O 2.24 Å, order 0.44", "Ru–Si 2.32 Å, order 0.78"], "charge_on_the_first_reactants_atoms_e": 0.17, "structure_Å": "Ru 0.00 0.00 0.00; C -0.65 3.77 0.59; H -1.58 3.85 1.18; H -0.90 3.25 -0.35; H -0.32 4.79 0.35; C 0.43 3.01 1.36; H 1.38 3.03 0.79; H 0.65 3.51 2.32; C 0.09 1.58 1.64; C -1.19 1.00 1.67; H -2.13 1.53 1.51; C -1.05 -0.43 1.82; H -1.86 -1.15 1.91; C 0.35 -0.72 1.97; H 0.79 -1.70 2.17; C 1.06 0.51 1.81; H 2.14 0.64 1.85; C -3.09 1.29 -2.31; H -4.03 1.85 -2.37; C -2.08 1.19 -3.32; H -2.10 1.64 -4.31; C -1.11 0.36 -2.82; H -0.23 -0.06 -3.33; N -1.45 -0.06 -1.54; C -2.68 0.51 -1.25; H -3.17 0.28 -0.31; O 3.26 -0.71 -0.35; H 3.99 -1.05 -0.88; Si 1.82 -0.63 -1.14; O 2.01 -1.44 -2.54; H 1.19 -1.93 -2.78; O 1.42 1.02 -1.40; H 0.93 1.23 -2.21; Si -0.84 -2.00 -0.81; O -0.23 -3.29 0.10; H 0.73 -3.33 0.16; O -0.46 -2.47 -2.39; H -0.72 -3.38 -2.56; O -2.44 -2.31 -0.49; H -2.53 -3.12 0.02"}], "lowest_complexes_found": [{"what": "the products' complex", "enthalpy_over_the_free_reactants_at_298_K_kJ_mol": {"ωB97M-V": -89.8, "PW6B95-D3(BJ)": -75.3, "PBE0-D3(BJ)": -86.2, "r²SCAN-D4": -98.3, "range": "23.0 kJ/mol, 26% of their mean size", "signs": "agree"}, "entropy_at_298_K_J_mol_K": -223.0, "parting": ["Ru–N 3.04 Å, order 0.00", "Si–Si 3.79 Å, order 0.00"], "forming": ["Ru–Si 2.32 Å, order 0.98", "Si–N 1.77 Å, order 0.90"], "charge_on_the_first_reactants_atoms_e": 0.13}, {"what": "the reactants' complex", "enthalpy_over_the_free_reactants_at_298_K_kJ_mol": {"ωB97M-V": -57.5, "PW6B95-D3(BJ)": -53.9, "PBE0-D3(BJ)": -59.5, "r²SCAN-D4": -58.5, "range": "5.6 kJ/mol, 10% of their mean size", "signs": "agree"}, "entropy_at_298_K_J_mol_K": -193.7, "parting": ["Ru–N 2.18 Å, order 0.38", "Si–Si 2.32 Å, order 0.88"], "forming": ["Ru–Si 4.67 Å, order 0.00", "Si–N 3.61 Å, order 0.00"], "charge_on_the_first_reactants_atoms_e": 0.12}]}], "rates": {"°C": [100, 200, 300, 400], "log10_rate_constant_cm3_per_molecule_and_s": {"ωB97M-V": [-27.8, -23.8, -21.2, -19.9], "PW6B95-D3(BJ)": [-28.5, -24.3, -21.6, -20.5], "PBE0-D3(BJ)": [-28.9, -24.6, -21.8, -20.2], "r²SCAN-D4": [-27.3, -23.4, -20.8, -19.1], "range": [1.6, 1.2, 1.0, 1.4]}, "ωB97M-V_log10_chance_per_collision": [-18.1, -14.2, -11.6, -10.4], "ωB97M-V_limited_at_300_°C_by": "the products' parting, so this is only a ceiling, and the need to line up can make the real rate far lower", "ωB97M-V_tunnelling_factor_at_the_highest_saddle": [1.0, 1.0, 1.0, 1.0]}, "doubts": ["Some of these results are doubtful; see the notes after them."], "notes_on_the_results": {"doubts": ["In the product the new group has bent back and binds the metal again (Ru–O 2.19 Å, order 0.32), which lowers its enthalpy and entropy. A surface may not allow that, unless it's by a neighbouring group of the site itself.", "The highest saddle is also held by another of the model's groups (Ru–O 2.24 Å, order 0.44). Unless that is a neighbouring group of the site itself, a surface may not offer it, so the saddle may lie too low."]}, "run_times": ["search over shapes, conformers and spins, with the learned potential OrbMol-v2 (26 atoms): 200 s on 16 vCPUs (AMD EPYC).", "ωB97X-D3(BJ) relaxations and vibrations, and single points in four functionals, in PySCF, 3 runs (14 to 26 atoms): 511 to 8,035 s each on 8 vCPUs (AMD EPYC).", "search over shapes, conformers and spins, with the learned potential OrbMol-v2, 3 runs (14 to 24 atoms): 56 to 417 s each on 4 vCPUs (AMD EPYC).", "ωB97X-D3(BJ) relaxations and vibrations, and single points in four functionals, in PySCF (24 atoms): 6,828 s on 16 vCPUs (AMD EPYC).", "search for a reaction's path, with the learned potential OrbMol-v2 (40 atoms): 13,818 s on 16 vCPUs (AMD EPYC).", "ωB97X-D3(BJ) saddle search and vibrations, and single points in four functionals, in PySCF (40 atoms): 21,144 s on 32 vCPUs (AMD EPYC).", "ωB97X-D3(BJ) relaxation of a complex, its vibrations, and single points in four functionals, in PySCF, 2 runs (40 atoms): 14,247 to 16,033 s each on 32 vCPUs (AMD EPYC, Intel Xeon)."]}